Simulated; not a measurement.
{"series": "Pairs of a vacancy of N with a defect on a site of Si in orthorhombic Si2N2O, at the charge 0", "what_changes": "the partner", "about": "These values are gathered from the members' own records, and the series may have further members that aren't given here. A pair of members is compared in the methods that have both. The methods disagree on it if two put it in opposite orders, each by more than any stated margin, and it's otherwise too close to tell if one is within that margin. Signs are counted likewise. A percentage is null where the mean size is within the margin. Agreement between methods doesn't show that they're right.", "quantities": [{"quantity": "the relaxation volume, in Å³", "methods_and_checks": ["Plane-wave PAW DFT, from supercells' stresses, with each method on its own lattice. Against measurements, and as a share of their mean size, HSE06 missed the volumes of 12 dopants in Si, Ge, GaAs and diamond by 20% on average, the pressure shifts of 16 levels in Si, Ge, GaAs and InP by 19%, and the traceless dipoles of 6 defects in Si and diamond by 26%, with every clear sign right. Most of those levels' shifts are largely the band's own. No other host was checked, and so no oxide or nitride."], "members": [{"member": "Al on a site of Si", "HSE06": -0.3, "DD-r²SCAN": -0.4, "r²SCAN": -0.4}, {"member": "B on a site of Si", "HSE06": -10.9, "DD-r²SCAN": -10.8, "r²SCAN": -10.9}, {"member": "a vacancy of Si", "HSE06": -16.9, "DD-r²SCAN": -17.0, "r²SCAN": -16.6}], "agreement": {"margin": 0.7, "all methods": {"on_each_member's_sign": {"agree": 2, "disagree": 0, "too_close_to_tell": 1}, "on_each_pair's_order": {"agree": 3, "disagree": 0}}, "DD-r²SCAN against HSE06": {"on_each_member's_sign": {"agree": 2, "disagree": 0, "too_close_to_tell": 1}, "on_each_pair's_order": {"agree": 3, "disagree": 0}, "mean_difference": -0.0333, "mean_absolute_difference_as_percent_of_the_mean_size": 1.1, "mean_absolute_difference_in_changes_between_members_as_percent_of_their_mean_size": 1.2}, "r²SCAN against HSE06": {"on_each_member's_sign": {"agree": 2, "disagree": 0, "too_close_to_tell": 1}, "on_each_pair's_order": {"agree": 3, "disagree": 0}, "mean_difference": 0.0667, "mean_absolute_difference_as_percent_of_the_mean_size": 1.4, "mean_absolute_difference_in_changes_between_members_as_percent_of_their_mean_size": 2.4}}}]}